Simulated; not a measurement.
{"property": "wetting of a surface by a metal: the energies of its first pseudomorphic layers", "metal": "Mo", "substrate": "Ti(0001)", "series": ["Whole layers on Ti(0001), by the metal", "Whole layers of Mo, by the substrate"], "slab": "The slab was cut from the bulk crystal, and its lowest 2 atoms are held. Its cell has 8 atoms.", "method": "Plane-wave PAW DFT, with a dipole correction, a 16×16 k-mesh and 0.15 eV of Gaussian smearing, from which the energies are extrapolated to none. r²SCAN+rVV10 (cutoff 450 eV) chose the structures. PBEsol (420 eV), rev-vdW-DF2 (420 eV) and RPBE (420 eV) relaxed those again wherever they give a value, with no wider search. Each of these has its own lattice constant, with r²SCAN+rVV10's c/a. In the DFT code each final energy had a search for lower electronic states with collinear spins, which doesn't try every magnetic order. There is no spin–orbit, zero-point or thermal term, and no vibrations were calculated. The free atom is in each method's lowest state, which needn't be the real atom's.", "search": "Each layer has one atom in the face's smallest cell. It was relaxed from each deep hollow of the best stack so far. Each method then relaxed the best again from a shifted start with no symmetry, while the other places may be saddles. The buried layer began as the first, with its atom and the substrate's top one swapped. The face's smallest cell allows nothing with a longer period, such as a slightly denser or looser layer, a dislocation, a ripple, or an alloy or antiferromagnetic order within a layer, any of which could lie lower. The clean face is unreconstructed too, which favours wetting where the real one reconstructs.", "definitions": "A layer's energy is the best stack's with it less the best without it, for each atom, over the unstrained bulk metal. If the first is negative, a whole layer is lower than large islands on this bare surface, so the metal wets it in equilibrium. If it's positive, this pseudomorphic layer alone doesn't wet.", "known_errors": "This method missed our own mark against measurements. In r²SCAN+rVV10 the first layer's sign gave the observed growth in 29 of 35 pairs, and wrongly said 'wets' in 1 and 'does not wet' in 5, while guessing that metals alone are wetted gets 29. Most of the latter misses are cobalt's. Real growth needn't be in equilibrium, and no nitride or carbide was among those pairs. On twelve of their own faces, metals' layers, which should be zero, were within 0.04 eV of it (about 1% of their cohesive energies). The smallest cell can hold a layer that isn't stable. Growing a stack layer by layer can miss a lower one. ", "doubts": ["Some of these results are doubtful; see the notes after them."], "layers'_energies_over_the_bulk_metal_eV": {"layer 1": {"r²SCAN+rVV10": 0.6, "PBEsol": 0.46, "rev-vdW-DF2": 0.43, "RPBE": 0.44}, "layer 2": {"r²SCAN+rVV10": 0.19, "PBEsol": 0.2, "rev-vdW-DF2": 0.22, "RPBE": 0.16}, "layer 3": {"r²SCAN+rVV10": 0.39, "PBEsol": 0.36, "rev-vdW-DF2": 0.35, "RPBE": 0.36}}, "agreement_on_the_sign": {"layer 1": "all 4 methods agree", "layer 2": "all 4 methods agree", "layer 3": "all 4 methods agree"}, "first_layer's_change_of_the_surface_energy_J_per_m2": {"r²SCAN+rVV10": 1.3, "PBEsol": 1.0, "rev-vdW-DF2": 0.94, "RPBE": 0.93}, "first_layer's_binding_against_free_atoms_eV": {"r²SCAN+rVV10": 5.39, "PBEsol": 6.66, "rev-vdW-DF2": 6.33, "RPBE": 5.21}, "first_layer_buried_under_the_substrate's_top_layer_over_lying_on_it_eV": {"r²SCAN+rVV10": -0.59, "PBEsol": -0.48, "rev-vdW-DF2": -0.45, "RPBE": -0.44}, "free_atom's_unpaired_electrons": {"r²SCAN+rVV10": 6.0, "PBEsol": 6.0, "rev-vdW-DF2": 6.0, "RPBE": 6.0}, "bulk_metal_cohesive_energy_eV": {"r²SCAN+rVV10": 5.99, "PBEsol": 7.12, "rev-vdW-DF2": 6.76, "RPBE": 5.65}, "in_r²SCAN+rVV10": {"surface_cell_ang": [[2.928, 0.0], [1.464, 2.536]], "bulk_metal": "bcc, with a = 3.143 Å", "principal_strains_of_the_layers_percent": {"against its own bcc (110)": [14.1, -6.8], "against fcc (111) at the same volume per atom": [4.6, 4.6]}, "clean_slab": {"work_function_eV": 4.09}, "with 1 layer": {"neighbours_beneath_from_the_first_layer_up": ["2 Ti at 2.53 Å"], "top_layer's_other_places_over_this_one_eV": {"3 Ti at 2.82 Å, and straight above Ti at a depth of 4.56 Å": 0.39}, "Hirshfeld_moments_from_the_first_layer_up_muB": [0.0], "top_layer's_d_band_centre_within_-10_to_8_eV_of_the_Fermi_level_eV": 0.26, "work_function_eV": 4.79, "atoms_ang": ["Ti 0.000 0.000 2.000", "Ti 2.928 1.690 4.313", "Ti 0.000 -0.002 6.682", "Ti 2.928 1.685 8.987", "Ti 0.000 -0.007 11.296", "Ti 2.928 1.684 13.628", "Ti 0.000 -0.023 15.899", "Ti 2.928 1.792 18.299", "Mo 5.856 4.329 20.365"]}, "with 2 layers": {"neighbours_beneath_from_the_first_layer_up": ["2 Ti at 2.65 Å", "2 Mo at 2.47 Å, and straight above Ti at a depth of 4.20 Å"], "Hirshfeld_moments_from_the_first_layer_up_muB": [0.0, 0.0], "top_layer's_d_band_centre_within_-10_to_8_eV_of_the_Fermi_level_eV": -0.13, "work_function_eV": 4.42, "atoms_ang": ["Ti 0.000 0.000 2.000", "Ti 2.928 1.690 4.313", "Ti 0.000 -0.004 6.682", "Ti 2.928 1.684 8.988", "Ti 0.000 -0.007 11.300", "Ti 2.928 1.684 13.619", "Ti 0.000 0.001 15.929", "Ti 2.928 1.684 18.263", "Mo 5.856 4.230 20.477", "Mo 7.320 4.230 22.462"]}, "with 3 layers": {"neighbours_beneath_from_the_first_layer_up": ["2 Ti at 2.62 Å", "2 Mo at 2.64 Å, and straight above Ti at a depth of 4.37 Å", "2 Mo at 2.50 Å, and straight above Mo at a depth of 4.22 Å"], "Hirshfeld_moments_from_the_first_layer_up_muB": [0.0, 0.0, 0.0], "top_layer's_d_band_centre_within_-10_to_8_eV_of_the_Fermi_level_eV": -0.16, "work_function_eV": 4.37, "atoms_ang": ["Ti 0.000 0.000 2.000", "Ti 2.928 1.690 4.313", "Ti 0.000 -0.010 6.683", "Ti 2.928 1.675 8.989", "Ti 0.000 -0.018 11.303", "Ti 2.928 1.670 13.622", "Ti 0.000 -0.023 15.926", "Ti 2.928 1.681 18.274", "Mo 5.856 4.227 20.446", "Mo 7.320 4.226 22.640", "Mo 8.784 4.229 24.663"]}, "with the buried layer": {"top_atoms_ang": ["Ti 2.929 1.688 13.611", "Ti -0.024 0.017 15.949", "Mo 3.615 1.308 18.068", "Ti 7.284 2.579 20.090"]}}, "notes_on_the_results": {"doubts": ["The clean slab is magnetic in r²SCAN+rVV10, PBEsol, rev-vdW-DF2 and RPBE, which may be an artefact, and the energies there include whatever of that magnetism the metal quenches."]}, "run_times": ["r²SCAN+rVV10 relaxation of a bulk metal in the DFT code, 2 runs (1 to 2 atoms): 9 to 12 s each on 8 vCPUs (AMD EPYC).", "r²SCAN+rVV10 relaxation of a clean slab (8 atoms): 199 s on 16 vCPUs (AMD EPYC).", "r²SCAN+rVV10 relaxation of whole layers, with the search for lower states, in the DFT code, 7 runs (9 to 11 atoms): 206 to 471 s each on 8 vCPUs (AMD EPYC).", "r²SCAN+rVV10 relaxation of whole layers from a shifted start, with no symmetry, in the DFT code, 4 runs (9 to 11 atoms): 132 to 614 s each on 8 vCPUs (AMD EPYC, Intel Xeon).", "PBEsol relaxation of a bulk metal in the DFT code, 2 runs (1 to 2 atoms): 7 to 9 s each on 8 vCPUs (AMD EPYC).", "PBEsol relaxation of a clean slab (8 atoms): 15 s on 16 vCPUs (AMD EPYC).", "PBEsol relaxation of whole layers, with the search for lower states, in the DFT code, 4 runs (9 to 11 atoms): 91 to 226 s each on 8 vCPUs (AMD EPYC).", "PBEsol relaxation of whole layers from a shifted start, with no symmetry, in the DFT code, 4 runs (9 to 11 atoms): 100 to 175 s each on 8 vCPUs (AMD EPYC).", "rev-vdW-DF2 relaxation of a bulk metal in the DFT code, 2 runs (1 to 2 atoms): 7 to 9 s each on 8 vCPUs (AMD EPYC).", "rev-vdW-DF2 relaxation of a clean slab (8 atoms): 16 s on 16 vCPUs (AMD EPYC).", "rev-vdW-DF2 relaxation of whole layers, with the search for lower states, in the DFT code, 4 runs (9 to 11 atoms): 81 to 235 s each on 8 vCPUs (AMD EPYC).", "rev-vdW-DF2 relaxation of whole layers from a shifted start, with no symmetry, in the DFT code, 4 runs (9 to 11 atoms): 109 to 153 s each on 8 vCPUs (AMD EPYC).", "RPBE relaxation of a bulk metal in the DFT code, 2 runs (1 to 2 atoms): 7 to 9 s each on 8 vCPUs (AMD EPYC).", "RPBE relaxation of a clean slab (8 atoms): 10 s on 16 vCPUs (AMD EPYC).", "RPBE relaxation of whole layers, with the search for lower states, in the DFT code, 4 runs (9 to 11 atoms): 110 to 273 s each on 8 vCPUs (AMD EPYC).", "RPBE relaxation of whole layers from a shifted start, with no symmetry, in the DFT code, 4 runs (9 to 11 atoms): 87 to 232 s each on 8 vCPUs (AMD EPYC).", "r²SCAN+rVV10 single point of a clean slab, with the search for lower states, in the DFT code (8 atoms): 87 s on 16 vCPUs (AMD EPYC).", "r²SCAN+rVV10 states of a free atom in the DFT code (1 atoms): 25 s on 8 vCPUs (AMD EPYC).", "PBEsol single point of a clean slab, with the search for lower states, in the DFT code (8 atoms): 73 s on 16 vCPUs (AMD EPYC).", "PBEsol states of a free atom in the DFT code (1 atoms): 10 s on 8 vCPUs (AMD EPYC).", "rev-vdW-DF2 single point of a clean slab, with the search for lower states, in the DFT code (8 atoms): 48 s on 16 vCPUs (AMD EPYC).", "rev-vdW-DF2 states of a free atom in the DFT code (1 atoms): 18 s on 8 vCPUs (AMD EPYC).", "RPBE single point of a clean slab, with the search for lower states, in the DFT code (8 atoms): 84 s on 16 vCPUs (AMD EPYC).", "RPBE states of a free atom in the DFT code (1 atoms): 9 s on 8 vCPUs (AMD EPYC)."]}